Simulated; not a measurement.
{"formula": "Y3Al5", "space_group": "Cmcm", "property": "orbital make-up of the electronic states", "method": {"name": "r²SCAN, with Löwdin's projections of the states", "program": "our DFT code", "known_error": "In our tests on 61 crystals, our DFT code and VASP agreed within 0.05 eV on a centre and 1 point on a share nine times in ten, but another choice of orbitals often changes a share by 10 to 60% of itself, and typically moves a centre by 0.1 eV, or by 0.3 for an early metal's d and 0.7 for a metal's p."}, "notes": ["Our DFT code projects the states on free atoms' orbitals, made orthogonal by Löwdin's method, and our own script averages over energy, so counts and shares are approximate.", "A shell's centre is the mean energy of the middle 80% of its filled states, over all its element's atoms, and its marks are the means around their 10% and 90% points. Its count includes its share of the bonds, so a formally empty shell has one too.", "Energies are from the Fermi level, and states are counted down to −17 eV. A shell may have gaps between its marks, so its centre is a mean and needn't be a level. Weight in a distant band can pull a mark far out, and the centre too.", "Densities of states are of both spins, and are converged to about 5%, except beside narrow peaks and in dips. Those at the Fermi level are averaged over about 0.1 eV, so beside a steep edge they take in its tail.", "The rest of the states lies in shells that aren't named, such as most elements' outer s, or in no orbital, as between the atoms. Most metals' empty p shells aren't projected on, so their neighbours' counts and shares take in part of that weight.", "The d shell of Y is wide enough to take in part of the neighbours' states, so its weight in the filled states and at the Fermi level can be too high."], "values": {"filled_shells": {"Y 4d": {"electrons_per_atom": 2.2, "centre_eV": -1.68, "lower_mark_eV": -4.8, "upper_mark_eV": -0.2}, "Al 3p": {"electrons_per_atom": 2.2, "centre_eV": -2.42, "lower_mark_eV": -6.1, "upper_mark_eV": -0.5}}, "states_at_the_fermi_level_per_eV_per_atom": 0.53, "mean_states_per_eV_per_atom_in_ranges_from_the_fermi_level": {"−1.5 to 0 eV": 0.68, "−0.3 to 0 eV": 0.61, "0 to 0.3 eV": 0.51, "0 to 1.5 eV": 0.39}, "shares_at_the_fermi_level_percent": {"Y 4d": 57, "Al 3p": 36, "the rest": 8}, "states_at_the_fermi_level_per_eV_per_atom_of_its_element": {"Y 4d": 0.81, "Al 3p": 0.3}}, "structure": {"cell": {"a": 9.456, "b": 7.611, "c": 9.818}, "sites": [["Y", "4c", 0, 0.1411, 0.25], ["Y", "8e", 0.2981, 0, 0], ["Al", "4c", 0, 0.533, 0.25], ["Al", "8f", 0, 0.1848, 0.5589], ["Al", "8g", 0.205, 0.7938, 0.25]], "relaxed_in": "r²SCAN", "starting_structure": "a guess, made by putting other elements into another crystal's structure, and relaxing or resizing it with learned potentials"}, "ground_state": {"method": "r²SCAN", "program": "our DFT code", "energy_above_hull_meV_per_atom": 56, "magnetic_order": "none"}, "notes_on_the_results": {"notes": ["Within 1.5 eV of the Fermi level the density of states, per eV and atom and averaged over about 0.1 eV, is highest (0.78) at −1.40 eV. It stays above half of that from −2.53 to +0.78 eV, which reaches beyond those 1.5 eV. Within 1.5 eV of the Fermi level it is lowest (0.13) at +1.20 eV."]}, "run_times": {"this_property": ["Our DFT code, r²SCAN single point with density of states (16 atoms, 144 k-points, 847-point k-mesh for the density of states): 25 s on 16 vCPUs (AMD EPYC)."]}}